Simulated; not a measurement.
{"material": "I4/mmm MoSi₂(101) on F-43m CdSe(110)", "family": "metals on semiconductors and insulators", "design": {"substrate": "CdSe F-43m", "film": "MoSi2", "fit": 1}, "method": "One abrupt interface between two stoichiometric slabs in vacuum, at 0 K, with the film strained to the substrate. Indices are on the axes of each space group's standard setting. Each crystal was relaxed beforehand in r²SCAN+rVV10 in VASP. The learned potential PET-MAD ranked its faces and endings, and with D3 chose the arrangement, and but for magnetic metals and some other magnets set the film's thinning and inner displacements and each slab's far face, which DFT holds as they are. r²SCAN+rVV10 in our DFT code (PAW, 480 eV, dipole correction) relaxed up to 6 Å on each side of the interface, and the same atoms of each slab alone, for up to three pairs of endings. The values are those of the pair with the highest work of separation less the cost of its two cuts, which is the potential's less what the bare slabs gain in DFT. Band edges are those of the unstrained bulk crystals in HSE06, plus any spin–orbit shift from r²SCAN in VASP, lined up by the atoms' potentials in each slab's middle, and followed to the interface along any field there.", "check_against_measurements": {"summary": "The barriers were compared with published measurements on 249 pairs, whatever face was measured and with a pair's two barriers related by its measured gap, and were 0.45 eV off for electrons and 0.53 for holes (root mean square), with the largest misses on wide gaps. Their differences between two substrates under one metal beat predicting none, though for electrons only narrowly without the gaps of over 5 eV, but those between two metals on one substrate didn't: they were 0.44 eV off against 0.38, though 70% of those measured at 0.2 eV or more had the right sign. The works were compared with those of 62 pairs, mostly from liquid drops on ceramics or glass and then raised by 28% (the median by which the solid metals' calculated surface energies exceed their liquids' measured surface tensions), and were 0.76 J/m² too high on average, most of all on nitrides, SiC and diamond, and their differences were worse than predicting none (1.04 against 0.54 J/m²). The dipole is unchecked. Where two metals' barriers were calculated to differ by 0.65 eV or more, the measured difference was typically a third of that, so a ranking of metals is the calculation's, and may not hold in real contacts. The 25 electron barriers that were calculated at 0.6 eV or less, with 1.5 eV or more for holes, were 0.5 eV too low on average. About a fifth of the library was added after this comparison: most of its magnets, ordered alloys and semimetals, every crystal of over 24 atoms, and those with Pr, Nd or a noble gas. Eleven electron barriers with those metals, seven of them Cr's, were then 0.77 eV off, or 0.43 without Cr on BN, which was 2.2 eV too low. Three more were stopped unfinished.", "properties": {"electron barrier": {"bar": "missed, with an error in a change of substrate of 0.63 eV, against a bar of 0.40 and 1.31 for predicting no change", "least_change_taken_as_resolved": "0.65 eV"}, "hole barrier": {"bar": "missed, with an error in a change of substrate of 0.80 eV, against a bar of 0.40 and 1.71 for predicting no change", "least_change_taken_as_resolved": "0.8 eV"}}, "failed": {"a barrier's change between two metals on one substrate": "an error of 0.44 eV, against a bar of 0.40 and 0.38 for predicting no change", "work of separation": "an error in a change of 1.04 J/m², against a bar of 0.45 and 0.54 for predicting no change"}}, "known_limit": "Against measurements of liquid metals on crystals with a gap, this method's works of separation did worse than predicting no change. They are those of ideal, clean faces, and can be many times the measured ones, above all on diamond, SiC and nitrides. Our DFT code often warns that a k-mesh, which is shifted off Γ, lacks the crystal's symmetry. For 107 bulk crystals with that warning, the HSE06 gaps were within 0.1 eV of VASP's. Its effect on the slabs is untested.", "warnings": ["Nothing tests how far the two crystals would react in time, or whether this interface could be grown. Other faces, endings or oxygen contents can give very different values."], "caution": "Some of these results are doubtful; see the notes after them.", "substrate": {"formula": "CdSe", "space_group": "F-43m", "lattice_lengths_A": [6.111, 6.111, 6.111], "face": "(110)", "cells_in_the_ending": 1, "outer_planes_before_relaxing": "CdSe, CdSe at 2.2 Å", "on_the_relaxed_bare_face": "each element's outermost atom lies at a depth of 0.0 Å for Se and 0.7 Å for Cd", "hse06_gap_eV": 1.39, "r2scan_rvv10_gap_without_spin_orbit_coupling_eV": 1.01, "spin_orbit_coupling_included": true, "bare_ionisation_energy_eV": 6.18, "bare_electron_affinity_eV": 4.79}, "film": {"formula": "MoSi2", "space_group": "I4/mmm", "lattice_lengths_A": [3.198, 3.198, 7.817], "face": "(101)", "cells_in_the_ending": 1, "outer_planes_before_relaxing": "Si, Mo at 1.0 Å, Si at 2.0 Å, Si at 3.0 Å", "on_the_relaxed_bare_face": "each element's outermost atom lies at a depth of 0.0 Å for Si and 1.0 Å for Mo", "note": "The lattice lengths are the unstrained crystal's, and the bare levels the strained film's.", "bare_work_function_eV": 5.12}, "fit": "4 cells of MoSi₂(101) on 2 of CdSe(110), with [010] along [001], in 52.8 Å² and 92 atoms; the film is strained by +2.3% and −4.5% in the plane and +0.9% along its normal", "values": {"electron_barrier_eV": -0.37, "hole_barrier_eV": 1.76, "work_of_separation_J_per_m2": 1.24, "shortest_distance_across_A": 2.28, "interface_dipole_eV": 0.7}, "standard_errors": {"electron_barrier_eV": 0.37, "hole_barrier_eV": 0.37, "interface_dipole_eV": 0.37}, "definitions": {"electron_barrier_eV": "The substrate's conduction edge less the Fermi level.", "hole_barrier_eV": "The Fermi level less the substrate's valence edge.", "work_of_separation_J_per_m2": "The energy to part the interface into two relaxed slabs, with the film still strained.", "shortest_distance_across_A": "The shortest distance between an atom of the substrate and one of the film.", "interface_dipole_eV": "How far joining raises the film's levels against the substrate's, from where a common vacuum level puts them.", "standard_errors": "Rough allowances for tied endings, a field in a slab, charge in r²SCAN's bands or a semimetal's gap on the k-mesh. They aren't statistical, and leave out the method's own error."}, "search": ["the learned potential PET-MAD, with D3's dispersion, relaxed 32 placings, and has a work of separation of 1.30 J/m² for this one", "CdSe ends, before relaxing and in one cell of its face, in CdSe, CdSe at 2.2 Å", "MoSi₂ ends, before relaxing and in one cell of its face, in Si, Mo at 1.0 Å, Si at 2.0 Å, Si at 3.0 Å"], "other_endings": [], "bonding": "shortest distance across 2.28 Å (Si–Se, the film's atom first); contacts within 1.17 times their covalent radii and 0.7 Å of both atoms' shortest: Si–Se 3.8 per nm² at 2.28–2.31 Å, Si–Cd 5.7 per nm² at 2.70–2.83 Å, Mo–Cd 3.8 per nm² at 2.76–2.77 Å, Mo–Se 3.8 per nm² at 2.81–2.94 Å", "structure": {"cell_A": [[0.0, 6.111, 0.0], [-8.642, 0.0, 0.0], [0.0, 0.0, 48.0]], "symbols": "Cd Se Cd Se Cd Se Cd Se Cd Se Cd Se Cd Se Cd Se Cd Se Cd Se Cd Se Cd Se Cd Se Cd Se Cd Se Cd Se Cd Se Cd Se Cd Se Cd Se Cd Se Cd Se Si Mo Si Si Mo Si Si Mo Si Si Mo Si Si Mo Si Si Mo Si Si Mo Si Si Mo Si Si Mo Si Si Mo Si Si Mo Si Si Mo Si Si Mo Si Si Mo Si Si Mo Si Si Mo Si", "substrate_atoms": 44, "positions_from_the_learned_potential_A": [[-4.32, 0.48, 7.58], [-2.15, 1.69, 6.85], [-2.16, 3.07, 9.08], [-4.32, 4.6, 9.25], [-4.32, 0.04, 11.4], [-2.16, 1.57, 11.31], [-2.16, 3.06, 13.51], [-4.32, 4.58, 13.51], [-4.32, 0.0, 15.67], [-2.16, 1.53, 15.67], [-2.16, 3.06, 17.83], [-4.32, 4.58, 17.83], [-4.32, 0.0, 19.99], [-2.16, 1.53, 19.99], [-2.16, 3.06, 22.15], [-4.32, 4.58, 22.15], [-4.26, 0.05, 24.26], [-2.14, 1.58, 24.37], [-2.13, 2.94, 26.62], [-4.33, 4.46, 26.32], [-3.59, 4.76, 28.77], [-2.77, 1.27, 28.72], [-8.64, 0.48, 7.58], [-6.48, 1.69, 6.85], [-6.48, 3.07, 9.08], [-8.64, 4.6, 9.25], [-8.64, 0.04, 11.4], [-6.48, 1.57, 11.31], [-6.48, 3.06, 13.51], [0.0, 4.58, 13.51], [0.0, 0.0, 15.67], [-6.48, 1.53, 15.67], [-6.48, 3.06, 17.83], [0.0, 4.58, 17.83], [0.0, 0.0, 19.99], [-6.48, 1.53, 19.99], [-6.48, 3.06, 22.15], [0.0, 4.58, 22.15], [-0.03, 0.05, 24.21], [-6.48, 1.5, 24.32], [-6.64, 3.26, 26.23], [-0.16, 4.75, 26.45], [-7.79, 5.61, 28.71], [-7.17, 2.49, 28.83], [-2.67, 1.16, 41.15], [-0.2, 1.16, 40.18], [-2.02, 5.74, 39.29], [-8.2, 5.74, 38.29], [-1.39, 1.16, 37.27], [-3.23, 5.74, 36.3], [-0.81, 5.74, 35.3], [-2.66, 1.16, 34.31], [-0.17, 1.17, 33.31], [-2.05, 5.72, 32.33], [-8.22, 2.69, 31.36], [-1.31, 1.15, 30.48], [-6.99, 5.74, 41.15], [-4.52, 5.74, 40.18], [-6.34, 4.21, 39.29], [-3.88, 4.21, 38.29], [-5.71, 5.74, 37.27], [-7.56, 4.21, 36.3], [-5.13, 4.21, 35.3], [-6.97, 5.74, 34.32], [-4.49, 5.75, 33.31], [-6.37, 4.22, 32.33], [-3.88, 1.16, 31.36], [-5.72, 5.72, 30.44], [-2.67, 4.21, 41.15], [-0.2, 4.21, 40.18], [-2.02, 2.68, 39.29], [-8.2, 2.69, 38.29], [-1.39, 4.21, 37.27], [-3.23, 2.69, 36.3], [-0.81, 2.68, 35.31], [-2.65, 4.21, 34.33], [-0.17, 4.2, 33.32], [-2.05, 2.7, 32.31], [-8.23, 5.72, 31.44], [-1.4, 4.23, 30.42], [-6.99, 2.68, 41.15], [-4.52, 2.68, 40.18], [-6.34, 1.16, 39.29], [-3.88, 1.16, 38.29], [-5.71, 2.69, 37.27], [-7.56, 1.16, 36.3], [-5.13, 1.16, 35.31], [-6.98, 2.68, 34.31], [-4.49, 2.67, 33.32], [-6.37, 1.14, 32.32], [-3.91, 4.22, 31.44], [-5.62, 2.67, 30.48]], "relaxed_positions_A": [[-4.32, 0.48, 7.58], [-2.15, 1.69, 6.85], [-2.16, 3.07, 9.08], [-4.32, 4.6, 9.25], [-4.32, 0.04, 11.4], [-2.16, 1.57, 11.31], [-2.16, 3.06, 13.51], [-4.32, 4.58, 13.51], [-4.32, 0.0, 15.67], [-2.16, 1.53, 15.67], [-2.16, 3.06, 17.83], [-4.32, 4.58, 17.83], [-4.32, 0.0, 19.99], [-2.16, 1.53, 19.99], [-2.16, 3.06, 22.15], [-4.32, 4.58, 22.15], [-4.24, 0.04, 24.29], [-2.12, 1.58, 24.34], [-2.05, 2.95, 26.62], [-4.24, 4.46, 26.3], [-3.55, 4.84, 28.79], [-2.73, 1.32, 28.69], [-8.64, 0.48, 7.58], [-6.48, 1.69, 6.85], [-6.48, 3.07, 9.08], [-8.64, 4.6, 9.25], [-8.64, 0.04, 11.4], [-6.48, 1.57, 11.31], [-6.48, 3.06, 13.51], [0.0, 4.58, 13.51], [0.0, 0.0, 15.67], [-6.48, 1.53, 15.67], [-6.48, 3.06, 17.83], [0.0, 4.58, 17.83], [0.0, 0.0, 19.99], [-6.48, 1.53, 19.99], [-6.48, 3.06, 22.15], [0.0, 4.58, 22.15], [-0.0, 0.06, 24.23], [-6.45, 1.5, 24.31], [-6.52, 3.22, 26.3], [-0.07, 4.7, 26.41], [-7.8, 5.49, 28.74], [-7.14, 2.4, 28.81], [-2.72, 1.15, 41.19], [-0.25, 1.15, 40.22], [-2.08, 5.74, 39.33], [-8.25, 5.74, 38.33], [-1.45, 1.15, 37.31], [-3.29, 5.74, 36.34], [-0.84, 5.74, 35.34], [-2.7, 1.16, 34.34], [-0.22, 1.16, 33.34], [-2.07, 5.72, 32.32], [-8.22, 2.69, 31.39], [-1.3, 1.16, 30.5], [-7.04, 5.74, 41.19], [-4.57, 5.74, 40.22], [-6.4, 4.21, 39.33], [-3.93, 4.21, 38.33], [-5.77, 5.74, 37.31], [-7.61, 4.21, 36.34], [-5.16, 4.21, 35.34], [-7.01, 5.74, 34.36], [-4.54, 5.74, 33.34], [-6.39, 4.22, 32.32], [-3.9, 1.15, 31.39], [-5.7, 5.7, 30.42], [-2.72, 4.21, 41.19], [-0.25, 4.21, 40.22], [-2.08, 2.68, 39.33], [-8.25, 2.68, 38.33], [-1.45, 4.21, 37.31], [-3.29, 2.68, 36.34], [-0.84, 2.68, 35.35], [-2.69, 4.21, 34.36], [-0.22, 4.2, 33.34], [-2.08, 2.71, 32.31], [-8.25, 5.72, 31.46], [-1.39, 4.24, 30.41], [-7.04, 2.68, 41.19], [-4.57, 2.68, 40.22], [-6.4, 1.15, 39.33], [-3.93, 1.15, 38.33], [-5.77, 2.68, 37.31], [-7.61, 1.15, 36.34], [-5.16, 1.15, 35.35], [-7.02, 2.68, 34.34], [-4.54, 2.67, 33.34], [-6.41, 1.14, 32.31], [-3.92, 4.23, 31.46], [-5.62, 2.67, 30.49]], "largest_force_eV_per_A": 0.044}, "notes_on_the_results": {"warnings": ["The Fermi level has reached r²SCAN's own conduction band, whose carriers hold it back, so the barriers are less sure. The edges are read just behind the relaxed atoms.", "A negative barrier's size isn't reliable, since the edges were corrected after the charge had settled, and the k-mesh misses the band's extremum. It means that there is little or no barrier, and that the other is about the gap.", "The joined cell has rearranged, moving an atom of Cd in CdSe by 1.5 Å, and another search could end elsewhere."]}, "run_times": ["structure search with the learned potential PET-MAD and D3 (92 atoms): 117 s on 16 vCPUs (AMD EPYC).", "r²SCAN+rVV10 potentials and edges of a bulk crystal in our DFT code (2 atoms): 6 s on 16 vCPUs (Intel Xeon).", "HSE06 band edges of a bulk crystal in our DFT code (2 atoms): 11 s on 16 vCPUs (Intel Xeon).", "r²SCAN+rVV10 relaxation of a slab in our DFT code, 3 runs (44 to 92 atoms): 25 to 306 s each on 16 vCPUs (AMD EPYC, Intel Xeon).", "r²SCAN+rVV10 single point of a slab in our DFT code, 3 runs (44 to 92 atoms): 37 to 976 s each on 16 vCPUs (AMD EPYC, Intel Xeon)."]}